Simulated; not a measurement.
{"formula": "Rb2TaPd3S6", "space_group": "Fmmm", "property": "plasma frequency and Fermi velocity", "method": {"name": "r²SCAN", "program": "The DFT code and BoltzTraP2 26.3.1", "known_error": "In our tests on 28 metals, its plasma frequencies missed the measured ones by 13% in the median and were mostly too high, most of all in the magnets Fe and FeSn, at 1.7 and 2.6 times the measured."}, "notes": ["The sums over the Fermi surface are at 300 K, without spin–orbit coupling. The plasma frequency is Drude's, unscreened. All electrons are taken to have one mean free path λ, which isn't calculated. Correlations that make electrons heavier are left out."], "caution": "Some of these results are doubtful; see the notes after them.", "values": {"plasma_frequency_eV": 1.65, "rms_fermi_velocity_1e5_m_per_s": 2.33, "resistivity_times_mean_free_path_1e-16_ohm_m2": 47.4, "lowest_plasma_frequency_eV": 0.61, "highest_plasma_frequency_eV": 2.22, "resistivity_times_mean_free_path_along_best_axis_1e-16_ohm_m2": 27.5, "resistivity_times_mean_free_path_along_worst_axis_1e-16_ohm_m2": 232}, "structure": {"cell": {"a": 9.553, "b": 14.644, "c": 16.631}, "sites": [["Rb", "8f", 0.25, 0.25, 0.25], ["Rb", "8h", 0, 0.1832, 0], ["Pd", "8g", 0.3318, 0, 0], ["Pd", "16n", 0.1664, 0, 0.1646], ["Ta", "8i", 0, 0, 0.3342], ["S", "16m", 0, 0.1041, 0.2164], ["S", "32p", 0.1731, 0.1054, 0.3938]], "relaxed_in": "r²SCAN", "starting_structure": "a guess, made by putting other elements into another crystal's structure, and relaxing or resizing it with learned potentials"}, "ground_state": {"method": "r²SCAN", "program": "dft", "energy_above_hull_meV_per_atom": 7, "magnetic_order": "none"}, "notes_on_the_results": {"notes": ["The plasma frequency is 2.22 eV along a, 1.70 along c and 0.61 along b, with a root mean square of 1.65. On their own k-mesh, these sums have 0.47 states per eV and atom at the Fermi level.", "The resistivity times λ is 27.5 × 10⁻¹⁶ Ω m² along a, 44.3 along c and 232 along b, with a harmonic mean of 47.4.", "A check of the slopes at some points suggests that the interpolation makes the plasma frequency about 3% too low.", "The remaining notes are on the crystal's structure and ground state.", "The ground state's Fermi level lies about 0.5 eV above a gap of about 1.1 eV, with 2 electrons between them for every 24 atoms."]}, "run_times": {"this_property": ["r²SCAN single point with band energies, 26 runs (24 atoms, 72 k-points): from 9 s (bands at 40 k-points) to 4.5 min (bands at 966 k-points) on 16 vCPUs, summing to 61 min.", "BoltzTraP2, band interpolation and Boltzmann transport, 5 runs (24 atoms, 5 bands): from 2 s (71 irreducible k-points) to 12 s (1,331 irreducible k-points) on 4 vCPUs (AMD EPYC), summing to 24 s.", "BoltzTraP2, band interpolation and Boltzmann transport, 2 runs (24 atoms, 5 bands): 34 s (3,340 irreducible k-points) and 5.3 min (9,660 irreducible k-points) on 32 vCPUs.", "Together these used 19 vCPU-hours."]}}